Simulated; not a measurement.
{"series": "Single impacts of H on bare TiN(100), along the normal, aimed at point 1 of an evenly scattered sequence", "what_changes": "the impact's energy", "about": "These values are gathered from the members' own records, and the series may have further members that aren't given here. A pair of members is compared in the methods that have both. The methods disagree on it if two put it in opposite orders, each by more than any stated margin, and it's otherwise too close to tell if one is within that margin. Signs are counted likewise. A percentage is null where the mean size is within the margin. Agreement between methods doesn't show that they're right.", "quantities": [{"quantity": "the projectile's greatest depth beneath the host's highest atom, in Å", "methods_and_checks": ["Each value is from one trajectory of a neutral atom into a slab at rest, by Born–Oppenheimer dynamics in VASP in the functional that is named. It hasn't been checked against measurements."], "members": [{"member": "5 eV", "note": "Its own record lists a doubt.", "r²SCAN": -0.06}, {"member": "25 eV", "note": "Its own record lists a doubt.", "r²SCAN": 7.55}]}, {"quantity": "the greatest kinetic energy of any of the slab's atoms, in eV", "methods_and_checks": ["Each value is from one trajectory of a neutral atom into a slab at rest, by Born–Oppenheimer dynamics in VASP in the functional that is named. It hasn't been checked against measurements."], "members": [{"member": "5 eV", "note": "Its own record lists a doubt.", "r²SCAN": 0.46}, {"member": "25 eV", "note": "Its own record lists a doubt.", "r²SCAN": 4.59}]}, {"quantity": "the potential energy at the step with the greatest force on the projectile, in eV", "methods_and_checks": ["Single points in VASP on structures from one r²SCAN trajectory for each member, counted from the slab at rest and the projectile far away. All the methods share those structures, and what an impact leaves is partly chance, so their agreement doesn't make a jump between members a trend. No such energy has been checked against a measurement."], "members": [{"member": "5 eV", "note": "Its own record lists a doubt.", "r²SCAN": 3.94, "r²SCAN+rVV10": 3.9, "PBEsol": 3.55, "RPBE": 4.11}, {"member": "25 eV", "note": "Its own record lists a doubt.", "r²SCAN": 19.43, "r²SCAN+rVV10": 19.42, "PBEsol": 19.41, "RPBE": 19.74}], "agreement": {"margin": 0.2, "all methods": {"on_each_member's_sign": {"agree": 2, "disagree": 0}, "on_each_pair's_order": {"agree": 1, "disagree": 0}}, "r²SCAN+rVV10 against r²SCAN": {"on_each_member's_sign": {"agree": 2, "disagree": 0}, "on_each_pair's_order": {"agree": 1, "disagree": 0}, "mean_difference": -0.025, "mean_absolute_difference_as_percent_of_the_mean_size": 0.2, "mean_absolute_difference_in_changes_between_members_as_percent_of_their_mean_size": 0.2}, "PBEsol against r²SCAN": {"on_each_member's_sign": {"agree": 2, "disagree": 0}, "on_each_pair's_order": {"agree": 1, "disagree": 0}, "mean_difference": -0.205, "mean_absolute_difference_as_percent_of_the_mean_size": 1.8, "mean_absolute_difference_in_changes_between_members_as_percent_of_their_mean_size": 2.4}, "RPBE against r²SCAN": {"on_each_member's_sign": {"agree": 2, "disagree": 0}, "on_each_pair's_order": {"agree": 1, "disagree": 0}, "mean_difference": 0.24, "mean_absolute_difference_as_percent_of_the_mean_size": 2.1, "mean_absolute_difference_in_changes_between_members_as_percent_of_their_mean_size": 0.9}}}]}